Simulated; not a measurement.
{"material": "P6₃/mmc PtSn(10-11) on P6₃/m LaBr₃(10-10)", "family": "metals on semiconductors and insulators", "design": {"substrate": "LaBr3", "film": "PtSn", "fit": 1}, "method": "One abrupt interface between two stoichiometric slabs in vacuum, at 0 K, with the film strained to the substrate. Indices are on the axes of each space group's standard setting. Each crystal was relaxed beforehand in r²SCAN+rVV10 in VASP. The learned potential PET-MAD ranked its faces and endings, and with D3 chose the arrangement, and but for magnetic metals and some other magnets set the film's thinning and inner displacements and each slab's far face, which DFT holds as they are. r²SCAN+rVV10 in our DFT code (PAW, 480 eV, dipole correction) relaxed up to 6 Å on each side of the interface, and the same atoms of each slab alone, for up to three pairs of endings. The values are those of the pair with the highest work of separation less the cost of its two cuts, which is the potential's less what the bare slabs gain in DFT. Band edges are those of the unstrained bulk crystals in HSE06, plus any spin–orbit shift from r²SCAN in VASP, lined up by the atoms' potentials in each slab's middle, and followed to the interface along any field there.", "check_against_measurements": {"summary": "The barriers were compared with published measurements on 249 pairs, whatever face was measured and with a pair's two barriers related by its measured gap, and were 0.45 eV off for electrons and 0.53 for holes (root mean square), with the largest misses on wide gaps. Their differences between two substrates under one metal beat predicting none, though for electrons only narrowly without the gaps of over 5 eV, but those between two metals on one substrate didn't: they were 0.44 eV off against 0.38, though 70% of those measured at 0.2 eV or more had the right sign. The works were compared with those of 62 pairs, mostly from liquid drops on ceramics or glass and then raised by 28% (the median by which the solid metals' calculated surface energies exceed their liquids' measured surface tensions), and were 0.76 J/m² too high on average, most of all on nitrides, SiC and diamond, and their differences were worse than predicting none (1.04 against 0.54 J/m²). The dipole is unchecked. Where two metals' barriers were calculated to differ by 0.65 eV or more, the measured difference was typically a third of that, so a ranking of metals is the calculation's, and may not hold in real contacts. The 25 electron barriers that were calculated at 0.6 eV or less, with 1.5 eV or more for holes, were 0.5 eV too low on average. About a fifth of the library was added after this comparison: most of its magnets, ordered alloys and semimetals, every crystal of over 24 atoms, and those with Pr, Nd or a noble gas. Eleven electron barriers with those metals, seven of them Cr's, were then 0.77 eV off, or 0.43 without Cr on BN, which was 2.2 eV too low. Three more were stopped unfinished.", "properties": {"electron barrier": {"bar": "missed, with an error in a change of substrate of 0.63 eV, against a bar of 0.40 and 1.31 for predicting no change", "least_change_taken_as_resolved": "0.65 eV"}, "hole barrier": {"bar": "missed, with an error in a change of substrate of 0.80 eV, against a bar of 0.40 and 1.71 for predicting no change", "least_change_taken_as_resolved": "0.8 eV"}}, "failed": {"a barrier's change between two metals on one substrate": "an error of 0.44 eV, against a bar of 0.40 and 0.38 for predicting no change", "work of separation": "an error in a change of 1.04 J/m², against a bar of 0.45 and 0.54 for predicting no change"}}, "known_limit": "Against measurements of liquid metals on crystals with a gap, this method's works of separation did worse than predicting no change. They are those of ideal, clean faces, and can be many times the measured ones, above all on diamond, SiC and nitrides.", "warnings": ["Nothing tests how far the two crystals would react in time, or whether this interface could be grown. Other faces, endings or oxygen contents can give very different values."], "substrate": {"formula": "LaBr3", "space_group": "P6_3/m", "lattice_lengths_A": [7.973, 7.973, 4.515], "face": "(10-10)", "cells_in_the_ending": 1, "outer_planes_before_relaxing": "Br, LaBr at 1.6 Å, Br at 2.1 Å", "on_the_relaxed_bare_face": "each element's outermost atom lies at a depth of 0.0 Å for Br and 1.8 Å for La", "hse06_gap_eV": 4.4, "r2scan_rvv10_gap_without_spin_orbit_coupling_eV": 3.61, "spin_orbit_coupling_included": true, "bare_ionisation_energy_eV": 7.63, "bare_electron_affinity_eV": 3.23}, "film": {"formula": "PtSn", "space_group": "P6_3/mmc", "lattice_lengths_A": [4.128, 4.128, 5.466], "face": "(10-11)", "cells_in_the_ending": 1, "outer_planes_before_relaxing": "Pt, PtSn at 1.4 Å, Sn at 1.7 Å, Pt at 3.0 Å", "on_the_relaxed_bare_face": "each element's outermost atom lies at a depth of 0.0 Å for Pt and 0.9 Å for Sn", "note": "The lattice lengths are the unstrained crystal's, and the bare levels the strained film's.", "bare_work_function_eV": 4.89}, "fit": "4 cells of PtSn(10-11) on 3 of LaBr₃(10-10), with [1-10-1] along [1-213], in 108.0 Å² and 136 atoms; the film is strained by +1.8% and −1.7% in the plane and +0.1% along its normal", "values": {"electron_barrier_eV": 1.48, "hole_barrier_eV": 2.92, "work_of_separation_J_per_m2": 0.45, "shortest_distance_across_A": 2.6, "interface_dipole_eV": 0.18}, "standard_errors": {}, "definitions": {"electron_barrier_eV": "The substrate's conduction edge less the Fermi level.", "hole_barrier_eV": "The Fermi level less the substrate's valence edge.", "work_of_separation_J_per_m2": "The energy to part the interface into two relaxed slabs, with the film still strained.", "shortest_distance_across_A": "The shortest distance between an atom of the substrate and one of the film.", "interface_dipole_eV": "How far joining raises the film's levels against the substrate's, from where a common vacuum level puts them."}, "search": ["the learned potential PET-MAD, with D3's dispersion, relaxed 32 placings of 2 pairs of endings, and has a work of separation of 0.61 J/m² for this one", "LaBr₃ ends, before relaxing and in one cell of its face, in Br, LaBr at 1.6 Å, Br at 2.1 Å", "PtSn ends, before relaxing and in one cell of its face, in Pt, PtSn at 1.4 Å, Sn at 1.7 Å, Pt at 3.0 Å"], "other_endings": ["in the same DFT with PtSn ending in PtSn, Sn at 0.5 Å, Pt at 1.7 Å, PtSn at 3.1 Å, which ranks 0.22 J/m² behind: electron barrier 1.21 eV, hole barrier 3.19 eV, dipole +0.10 eV and work of separation 0.23 J/m², with a bare work function of 4.55 eV for PtSn and Pt–Br nearest across (its joined cell's furthest atom, of Sn, moved 0.36 Å)"], "bonding": "shortest distance across 2.60 Å (Pt–Br, the film's atom first); contacts within 1.17 times their covalent radii and 0.7 Å of both atoms' shortest: Pt–Br 1.9 per nm² at 2.60–2.63 Å, Pt–La 0.9 per nm² at 3.14 Å", "structure": {"cell_A": [[4.515, 7.973, 0.0], [-9.03, 7.973, 0.0], [0.0, 0.0, 44.8]], "symbols": "Br Br La Br Br La Br Br Br Br La Br Br La Br Br Br Br La Br Br La Br Br Br Br La Br Br La Br Br Br Br La Br Br La Br Br Br Br La Br Br La Br Br Br Br La Br Br La Br Br Br Br La Br Br La Br Br Br Br La Br Br La Br Br Sn Pt Sn Pt Sn Pt Sn Pt Sn Pt Sn Pt Sn Pt Sn Pt Sn Pt Sn Pt Sn Pt Sn Pt Sn Pt Sn Pt Sn Pt Sn Pt Sn Pt Sn Pt Sn Pt Sn Pt Sn Pt Sn Pt Sn Pt Sn Pt Sn Pt Sn Pt Sn Pt Sn Pt Sn Pt Sn Pt Sn Pt Sn Pt", "substrate_atoms": 72, "positions_from_the_learned_potential_A": [[-3.39, 12.91, 6.74], [-3.38, 9.8, 8.21], [-1.12, 11.98, 8.52], [-5.64, 7.08, 8.81], [-3.39, 12.79, 10.48], [-7.9, 7.95, 10.75], [-1.13, 10.04, 10.99], [-5.64, 6.71, 12.46], [-3.39, 9.23, 13.65], [-3.39, 13.84, 15.12], [-1.13, 7.97, 15.36], [-1.13, 11.11, 15.71], [-3.39, 8.82, 17.3], [-3.39, 11.96, 17.66], [-5.64, 6.09, 17.9], [-1.13, 10.7, 19.37], [-3.39, 13.22, 20.56], [-3.37, 9.88, 22.1], [-1.13, 11.97, 22.23], [-5.55, 7.14, 22.5], [-3.42, 12.81, 24.11], [-7.91, 7.96, 24.18], [-1.11, 10.11, 24.94], [-5.91, 6.67, 26.0], [1.13, 4.94, 6.74], [-7.9, 9.8, 8.21], [-5.64, 11.98, 8.52], [3.39, 7.08, 8.81], [1.13, 4.82, 10.48], [1.13, 7.95, 10.75], [-5.65, 10.04, 10.99], [3.39, 6.71, 12.46], [-7.9, 9.23, 13.65], [1.13, 5.86, 15.12], [-5.64, 7.97, 15.36], [-5.64, 11.11, 15.71], [-7.9, 8.82, 17.3], [1.13, 3.99, 17.66], [3.39, 6.09, 17.9], [-5.64, 10.7, 19.37], [1.13, 5.25, 20.56], [-7.9, 9.88, 21.9], [-5.65, 11.96, 22.17], [3.33, 7.15, 22.44], [1.15, 4.84, 24.12], [1.15, 8.0, 24.45], [-5.74, 10.08, 24.9], [3.48, 6.63, 26.01], [-3.39, 4.94, 6.74], [1.13, 9.8, 8.21], [-1.12, 4.0, 8.52], [-1.12, 7.08, 8.81], [-3.39, 4.82, 10.48], [-3.39, 7.95, 10.75], [-1.13, 2.07, 10.99], [-1.13, 6.71, 12.46], [1.13, 9.23, 13.65], [-3.39, 5.86, 15.12], [3.39, 7.97, 15.36], [-1.13, 3.14, 15.71], [1.13, 8.82, 17.3], [-3.39, 3.99, 17.66], [-1.13, 6.09, 17.9], [-1.13, 2.73, 19.37], [-3.39, 5.25, 20.56], [1.13, 9.91, 22.06], [-1.13, 4.05, 22.21], [-1.15, 7.16, 22.59], [-3.35, 4.83, 24.35], [-3.39, 7.98, 24.62], [-1.05, 2.08, 24.84], [-0.97, 6.81, 26.14], [-6.56, 9.9, 38.06], [0.21, 3.41, 37.74], [-0.81, 0.96, 37.62], [-6.47, 12.11, 36.42], [0.23, 3.33, 35.1], [3.57, 8.78, 34.84], [-5.48, 10.26, 34.64], [-7.77, 9.46, 33.38], [3.48, 8.64, 32.13], [-5.56, 10.14, 31.89], [1.21, 3.64, 31.67], [-1.09, 2.81, 30.46], [-5.62, 10.06, 29.11], [1.08, 3.56, 28.97], [0.06, 1.09, 28.65], [-5.68, 12.25, 27.64], [-5.43, 5.92, 38.06], [-7.69, 7.4, 37.74], [-4.2, 12.92, 37.62], [-5.34, 8.12, 36.42], [-7.67, 7.31, 35.1], [-4.33, 12.77, 34.84], [-4.35, 6.27, 34.64], [-2.12, 13.44, 33.38], [-4.42, 12.67, 32.11], [-4.42, 6.15, 31.92], [-6.71, 7.63, 31.68], [-4.51, 14.81, 30.37], [-4.53, 6.0, 29.19], [-6.77, 7.55, 29.02], [-3.39, 12.96, 28.67], [-4.49, 8.16, 27.56], [0.21, 9.9, 38.06], [-2.05, 11.38, 37.74], [-3.07, 8.93, 37.62], [-4.21, 4.14, 36.42], [-2.03, 11.3, 35.1], [-3.2, 8.78, 34.84], [1.3, 10.26, 34.64], [-0.99, 9.46, 33.38], [-3.29, 8.65, 32.12], [1.2, 10.13, 31.88], [-1.05, 11.61, 31.67], [-3.35, 10.82, 30.45], [1.14, 10.04, 29.1], [-1.16, 11.47, 28.97], [-2.33, 9.03, 28.62], [-3.45, 4.23, 27.56], [1.34, 5.92, 38.06], [-0.92, 7.4, 37.74], [-1.94, 4.95, 37.62], [1.43, 8.12, 36.42], [-0.9, 7.31, 35.1], [-2.07, 4.8, 34.84], [2.43, 6.27, 34.64], [0.14, 5.47, 33.38], [-2.16, 4.67, 32.13], [2.35, 6.16, 31.93], [0.08, 7.64, 31.62], [-2.23, 6.81, 30.4], [2.15, 6.02, 29.24], [-0.07, 7.54, 28.92], [-1.21, 4.94, 28.69], [2.3, 8.19, 27.68]], "relaxed_positions_A": [[-3.39, 12.91, 6.74], [-3.38, 9.8, 8.21], [-1.12, 11.98, 8.52], [-5.64, 7.08, 8.81], [-3.39, 12.79, 10.48], [-7.9, 7.95, 10.75], [-1.13, 10.04, 10.99], [-5.64, 6.71, 12.46], [-3.39, 9.23, 13.65], [-3.39, 13.84, 15.12], [-1.13, 7.97, 15.36], [-1.13, 11.11, 15.71], [-3.39, 8.82, 17.3], [-3.39, 11.96, 17.66], [-5.64, 6.09, 17.9], [-1.13, 10.7, 19.37], [-3.39, 13.22, 20.56], [-3.37, 9.88, 22.08], [-1.12, 11.97, 22.28], [-5.57, 7.15, 22.44], [-3.43, 12.8, 24.12], [-7.89, 7.98, 24.18], [-1.1, 10.14, 24.95], [-5.89, 6.69, 25.97], [1.13, 4.94, 6.74], [-7.9, 9.8, 8.21], [-5.64, 11.98, 8.52], [3.39, 7.08, 8.81], [1.13, 4.82, 10.48], [1.13, 7.95, 10.75], [-5.65, 10.04, 10.99], [3.39, 6.71, 12.46], [-7.9, 9.23, 13.65], [1.13, 5.86, 15.12], [-5.64, 7.97, 15.36], [-5.64, 11.11, 15.71], [-7.9, 8.82, 17.3], [1.13, 3.99, 17.66], [3.39, 6.09, 17.9], [-5.64, 10.7, 19.37], [1.13, 5.25, 20.56], [-7.92, 9.9, 21.89], [-5.65, 11.96, 22.22], [3.33, 7.17, 22.43], [1.17, 4.86, 24.18], [1.16, 8.01, 24.54], [-5.74, 10.1, 24.86], [3.55, 6.7, 26.03], [-3.39, 4.94, 6.74], [1.13, 9.8, 8.21], [-1.12, 4.0, 8.52], [-1.12, 7.08, 8.81], [-3.39, 4.82, 10.48], [-3.39, 7.95, 10.75], [-1.13, 2.07, 10.99], [-1.13, 6.71, 12.46], [1.13, 9.23, 13.65], [-3.39, 5.86, 15.12], [3.39, 7.97, 15.36], [-1.13, 3.14, 15.71], [1.13, 8.82, 17.3], [-3.39, 3.99, 17.66], [-1.13, 6.09, 17.9], [-1.13, 2.73, 19.37], [-3.39, 5.25, 20.56], [1.14, 9.91, 22.07], [-1.13, 4.07, 22.28], [-1.12, 7.17, 22.58], [-3.37, 4.86, 24.29], [-3.4, 8.01, 24.65], [-1.03, 2.12, 24.85], [-1.01, 6.82, 26.13], [-6.59, 9.93, 38.11], [0.18, 3.43, 37.79], [-0.84, 0.99, 37.68], [-6.49, 12.13, 36.47], [0.2, 3.35, 35.15], [3.55, 8.81, 34.9], [-5.5, 10.28, 34.69], [-7.79, 9.48, 33.43], [3.44, 8.62, 32.19], [-5.59, 10.14, 31.93], [1.19, 3.65, 31.71], [-1.09, 2.79, 30.55], [-5.63, 9.99, 29.15], [1.08, 3.51, 29.0], [0.02, 1.06, 28.76], [-5.65, 12.18, 27.73], [-5.46, 5.94, 38.11], [-7.72, 7.42, 37.79], [-4.22, 12.94, 37.68], [-5.37, 8.15, 36.47], [-7.7, 7.34, 35.15], [-4.35, 12.8, 34.9], [-4.37, 6.3, 34.69], [-2.15, 13.47, 33.43], [-4.43, 12.66, 32.16], [-4.45, 6.15, 31.96], [-6.75, 7.64, 31.73], [-4.53, 14.78, 30.43], [-4.56, 6.02, 29.24], [-6.79, 7.53, 29.09], [-3.38, 12.95, 28.71], [-4.44, 8.16, 27.61], [0.19, 9.93, 38.11], [-2.08, 11.41, 37.79], [-3.1, 8.96, 37.68], [-4.24, 4.16, 36.47], [-2.06, 11.32, 35.15], [-3.23, 8.81, 34.9], [1.27, 10.28, 34.69], [-1.02, 9.48, 33.43], [-3.31, 8.64, 32.17], [1.16, 10.14, 31.91], [-1.08, 11.63, 31.71], [-3.37, 10.81, 30.51], [1.12, 10.02, 29.16], [-1.17, 11.47, 29.02], [-2.31, 9.02, 28.69], [-3.42, 4.23, 27.71], [1.32, 5.94, 38.11], [-0.95, 7.42, 37.79], [-1.97, 4.97, 37.68], [1.41, 8.15, 36.47], [-0.93, 7.34, 35.15], [-2.1, 4.82, 34.9], [2.4, 6.3, 34.69], [0.11, 5.49, 33.43], [-2.18, 4.66, 32.18], [2.31, 6.14, 31.96], [0.05, 7.65, 31.69], [-2.23, 6.81, 30.48], [2.15, 5.99, 29.25], [-0.06, 7.52, 29.01], [-1.18, 4.94, 28.79], [2.25, 8.2, 27.7]], "largest_force_eV_per_A": 0.069}, "run_times": ["structure search with the learned potential PET-MAD and D3 (136 atoms): 258 s on 16 vCPUs (AMD EPYC).", "r²SCAN+rVV10 potentials and edges of a bulk crystal in our DFT code (8 atoms): 8 s on 16 vCPUs (AMD EPYC).", "HSE06 band edges of a bulk crystal in our DFT code (8 atoms): 10 s on 16 vCPUs (AMD EPYC).", "r²SCAN+rVV10 relaxation of a slab in our DFT code, 5 runs (64 to 136 atoms): 40 to 345 s each on 16 vCPUs (Intel Xeon).", "r²SCAN+rVV10 single point of a slab in our DFT code, 2 runs (136 atoms): 219 to 239 s each on 60 vCPUs (Intel Xeon).", "r²SCAN+rVV10 single point of a slab in our DFT code, 3 runs (64 to 72 atoms): 92 to 198 s each on 16 vCPUs (Intel Xeon)."]}